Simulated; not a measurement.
{"formula": "Cm2B4O9", "space_group": "P-1", "property": "Bader charges", "method": {"name": "r²SCAN, with Bader's analysis of the density", "program": "our DFT code", "known_error": "In our tests on over 100 crystals, our DFT code's and VASP's mean charges of an element differed by 0.01 e in the median, and by about 0.3 e at most, in perchlorates, where our DFT code's match a calculation with all the electrons."}, "notes": ["Sites are numbered by element in the order of the structure's list, and are given only where an element's atoms differ by 0.05 e or more.", "A Bader charge is not an oxidation state: in a salt it's usually smaller, and in an alloy it also counts how the atoms share the space.", "Our own script averages the atoms' charges, and gives any maximum of the density on a bond between two like atoms of a non-metal or metalloid to those atoms.", "The values leave out spin–orbit coupling.", "The remaining notes are on the crystal's structure and ground state.", "Nearly all the compounds of Cm from which the hull is built are copies of like elements' compounds, so a missing competing phase is likelier than usual.", "The gap in r²SCAN is typically 20 to 30% too narrow, by our tests.", "With spin–orbit coupling a gap in r²SCAN is usually too narrow, so it needn't be nearer the real one than the gap without.", "r²SCAN can choose the wrong magnetic order, or give one to a crystal that really has none."], "values": {"mean_charges_e": {"Cm": 2.22, "B": 2.43, "O": -1.57}, "charges_of_unlike_sites_e": {"O1": -1.59, "O2": -1.61, "O3": -1.48, "O4": -1.58, "O5": -1.6, "O6": -1.51, "O7": -1.62, "O8": -1.61, "O9": -1.55}, "mean_basin_volumes_Å3": {"Cm": 16.3, "B": 1.2, "O": 12.2}}, "structure": {"cell": {"a": 6.265, "b": 6.579, "c": 7.597, "alpha": 101.99, "beta": 96.92, "gamma": 102.57}, "sites": [["Cm", "2i", 0.046, 0.0921, 0.2835], ["Cm", "2i", 0.386, 0.6777, 0.3573], ["B", "2i", 0.1273, 0.3573, 0.6549], ["B", "2i", 0.162, 0.6749, 0.9249], ["B", "2i", 0.2273, 0.3348, 0.9808], ["B", "2i", 0.4946, 0.1518, 0.1856], ["O", "2i", 0.0057, 0.7801, 0.0158], ["O", "2i", 0.0442, 0.5346, 0.7494], ["O", "2i", 0.0733, 0.8133, 0.4389], ["O", "2i", 0.2597, 0.2657, 0.7928], ["O", "2i", 0.2714, 0.5658, 0.0367], ["O", "2i", 0.277, 0.4061, 0.5277], ["O", "2i", 0.315, 0.8585, 0.8824], ["O", "2i", 0.3587, 0.2802, 0.1362], ["O", "2i", 0.4361, 0.0519, 0.3198]], "relaxed_in": "r²SCAN", "starting_structure": "a guess, made by putting other elements into another crystal's structure, with its cell estimated from like compounds, by learned potentials and a fit to DFT's volumes"}, "ground_state": {"method": "r²SCAN", "program": "our DFT code", "energy_above_hull_meV_per_atom": 2, "magnetic_order": "antiferromagnetic"}, "run_times": {"this_property": ["Our DFT code, r²SCAN single point with Bader charges (30 atoms, 144 k-points, spin-polarised): 2.7 min on 16 vCPUs (Intel Xeon)."]}}